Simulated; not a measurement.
{"formula": "As8Se9", "space_group": "R-3m", "property": "phonon spectrum", "method": {"name": "harmonic phonons by finite displacements in r²SCAN+rVV10", "program": "Our DFT code for the forces and phonopy 4.13 for the interpolation, with our own scripts for the force constants and sums", "known_error": "In our tests of r²SCAN, 11 of 136 crystals with a measured structure had an imaginary mode, and in 7 crystals whose lowest mode was at 20i to 73i cm⁻¹, VASP's lay within 9 cm⁻¹ of it."}, "notes": ["The force constants are from frozen waves at 4 distinct wavevectors, on a superlattice that is at least 7 Å across.", "The electrons are smeared by 0.15 eV, which weakens any anomaly that comes from the Fermi surface.", "The zone's boundary is listed only where a wave doubles the cell.", "In a metal an imaginary mode can depend on the functional: in our test on a compound without moments, one of about 70i cm⁻¹ in r²SCAN was a real 75 in PBEsol.", "The k-points can move a metal's low modes far: in our tests a denser mesh raised one by half in one metal, and made a large imaginary one real in another.", "The dispersion's lines are in the reciprocal axes of the conventional cell, and run from Γ up to the wave that doubles the primitive cell. A point with * is interpolated, which is least sure for the lowest branches, and can make a real mode imaginary. On a superlattice under 10 Å across, a low mode with * can be off by half or more, as one was in our test of HfVGe.", "A negative frequency is an imaginary one.", "Wavevectors q are in the reciprocal axes of the conventional cell."], "caution": "Some of these results are doubtful; see the notes after them.", "structure": {"cell": {"a": 3.765, "c": 95.658}, "sites": [["As", "6c", 0, 0, 0.1163], ["As", "6c", 0, 0, 0.1735], ["As", "6c", 0, 0, 0.3517], ["As", "6c", 0, 0, 0.4131], ["Se", "3a", 0, 0, 0], ["Se", "6c", 0, 0, 0.0646], ["Se", "6c", 0, 0, 0.2352], ["Se", "6c", 0, 0, 0.2998], ["Se", "6c", 0, 0, 0.465]], "relaxed_in": "r²SCAN+rVV10", "starting_structure": "a guess, made by putting other elements into another crystal's structure, and relaxing or resizing it with learned potentials"}, "values": {"has_imaginary_modes": true, "most_imaginary_frequency_cm-1": -52, "most_imaginary_at": "q = (1/2, 0, 1/2)", "highest_frequency_cm-1": 283, "optical_frequencies_at_gamma_cm-1": [12, 12, 12, 12, 22, 24, 24, 26, 40, 48, 48, 62, 62, 63, 63, 63, 63, 70, 70, 76, 76, 95, 98, 101, 147, 147, 147, 147, 148, 148, 148, 148, 149, 149, 151, 151, 164, 170, 170, 225, 225, 228, 239, 239, 256, 256, 257, 283], "frequencies_at_zone_boundary_cm-1": {"q = (1/2, 0, 1/2)": [-52, -48, -48, 36, 52, 54, 79, 82, 83, 84, 86, 86, 89, 92, 96, 97, 97, 98, 100, 101, 110, 113, 115, 116, 117, 120, 122, 122, 122, 125, 142, 143, 144, 146, 146, 146, 146, 147, 147, 160, 160, 160, 188, 189, 191, 199, 200, 229, 229, 230, 245], "q = (0, 1/2, 1)": [-52, -48, -47, 37, 51, 55, 79, 82, 83, 83, 86, 87, 90, 91, 96, 97, 97, 98, 100, 101, 110, 113, 115, 117, 118, 120, 120, 122, 124, 124, 142, 143, 143, 146, 146, 146, 146, 147, 147, 160, 160, 160, 188, 188, 191, 199, 200, 229, 229, 230, 245], "q = (0, 0, 3/2)": [8, 8, 8, 8, 12, 13, 13, 14, 25, 25, 29, 39, 46, 46, 62, 62, 63, 63, 63, 63, 71, 71, 76, 76, 95, 97, 101, 147, 147, 147, 147, 148, 148, 148, 148, 149, 149, 151, 151, 168, 170, 171, 225, 225, 234, 236, 240, 255, 256, 257, 283]}, "dispersion_cm-1": {"(ζ, 0, 0)": {"ζ = 0": [0, 0, 0, 12, 12, 12, 12, 22, 24, 24, 26, 40, 48, 48, 62, 62, 63, 63, 63, 63, 70, 70, 76, 76, 95, 98, 101, 147, 147, 147, 147, 148, 148, 148, 148, 149, 149, 151, 151, 164, 170, 171, 225, 225, 228, 239, 239, 255, 255, 257, 283], "ζ = 1/2*": [-52, -48, -47, 36, 52, 54, 79, 82, 83, 84, 86, 86, 89, 92, 96, 97, 97, 98, 100, 101, 110, 113, 115, 116, 117, 120, 121, 122, 123, 125, 142, 143, 144, 146, 146, 146, 146, 147, 147, 160, 160, 160, 188, 189, 191, 199, 200, 229, 229, 230, 245], "ζ = 3/4*": [26, 31, 36, 40, 59, 62, 64, 65, 67, 68, 69, 70, 71, 71, 94, 97, 99, 99, 99, 105, 106, 107, 109, 110, 121, 123, 124, 137, 138, 138, 138, 139, 139, 140, 142, 143, 147, 148, 150, 162, 164, 165, 209, 210, 211, 212, 213, 214, 216, 222, 259], "ζ = 3/2": [-52, -48, -47, 37, 51, 55, 79, 82, 83, 83, 86, 87, 90, 91, 96, 97, 97, 98, 100, 101, 110, 113, 115, 117, 118, 120, 120, 122, 124, 124, 142, 143, 143, 146, 146, 146, 146, 147, 147, 160, 160, 160, 188, 188, 191, 199, 200, 229, 229, 230, 245]}, "(ζ, ζ, 0)": {"ζ = 0": [0, 0, 0, 12, 12, 12, 12, 22, 24, 24, 26, 40, 48, 48, 62, 62, 63, 63, 63, 63, 70, 70, 76, 76, 95, 98, 101, 147, 147, 147, 147, 148, 148, 148, 148, 149, 149, 151, 151, 164, 170, 171, 225, 225, 228, 239, 239, 255, 255, 257, 283], "ζ = 1/3*": [45, 46, 49, 49, 51, 53, 83, 83, 100, 101, 101, 101, 104, 104, 116, 117, 117, 120, 121, 121, 125, 125, 128, 128, 129, 129, 130, 131, 131, 133, 139, 139, 140, 140, 140, 140, 143, 143, 144, 162, 162, 162, 175, 175, 178, 178, 178, 178, 201, 215, 215], "ζ = 1/2": [-52, -48, -47, 37, 51, 55, 79, 82, 83, 83, 86, 87, 90, 91, 96, 97, 97, 98, 100, 101, 110, 113, 115, 117, 118, 120, 120, 122, 124, 124, 142, 143, 143, 146, 146, 146, 146, 147, 147, 160, 160, 160, 188, 188, 191, 199, 200, 229, 229, 230, 245]}, "(0, 0, ζ)": {"ζ = 0": [0, 0, 0, 12, 12, 12, 12, 22, 24, 24, 26, 40, 48, 48, 62, 62, 63, 63, 63, 63, 70, 70, 76, 76, 95, 98, 101, 147, 147, 147, 147, 148, 148, 148, 148, 149, 149, 151, 151, 164, 170, 171, 225, 225, 228, 239, 239, 255, 255, 257, 283], "ζ = 3/4*": [5, 5, 6, 10, 10, 13, 13, 18, 24, 24, 28, 39, 47, 47, 62, 62, 63, 63, 63, 63, 71, 71, 76, 76, 95, 97, 101, 147, 147, 147, 147, 148, 148, 148, 148, 149, 149, 151, 151, 166, 170, 171, 225, 225, 230, 238, 240, 255, 256, 257, 283], "ζ = 3/2": [8, 8, 8, 8, 12, 13, 13, 14, 25, 25, 29, 39, 46, 46, 62, 62, 63, 63, 63, 63, 71, 71, 76, 76, 95, 97, 101, 147, 147, 147, 147, 148, 148, 148, 148, 149, 149, 151, 151, 168, 170, 171, 225, 225, 234, 236, 240, 255, 256, 257, 283]}}, "density_of_states": {"bin_width_cm-1": 20, "percent_of_modes": [1, 4, 5, 9, 11, 15, 17, 16, 3, 5, 7, 4, 1, 0, 0], "percent_imaginary": 1.8}, "mean_frequency_cm-1": null, "zero_point_energy_meV_per_atom": null, "vibrational_entropy_J_per_K_mol_atoms": null, "isochoric_heat_capacity_J_per_K_mol_atoms": null}, "ground_state": {"method": "r²SCAN+rVV10", "program": "our DFT code", "energy_above_hull_meV_per_atom": 36, "magnetic_order": "none"}, "notes_on_the_results": {"notes": ["The imaginary modes weren't calculated again with more k-points, although too few can make one where the bands are steep.", "There are imaginary modes at 2 of the 4 wavevectors that were calculated. The lowest calculated mode is 52i cm⁻¹ at q = (1/2, 0, 1/2). It has 93% of its kinetic energy on As, and moves the atoms mostly along c. As moves furthest. So the crystal, as calculated, would distort at 0 K, unless zero-point motion prevents it. Heat can make such a structure stable, which harmonic phonons can't show.", "The sums over the modes don't count as values, since they need every mode to be real. With every imaginary mode, which is 1.8% of all, taken as a real one of the same size, the sums over the zone give a mean frequency of 125 cm⁻¹, a zero-point energy of 23.2 meV per atom, and at 298 K an entropy of 41.0 and a heat capacity of 24.1 J/(K·mol of atoms).", "It's calculated as a metal, without LO–TO splitting, so if the real crystal has a gap, the top of each band of modes may be too low.", "The remaining notes are on the crystal's structure and ground state.", "Another structure of this formula, one built by analogy with a form of As₈S₉, in space group P2/c, made of separate As₄Se₄ and As₄Se₅ groups, lies 14 meV per atom below the crystal.", "The ground state's bands, in r²SCAN+rVV10, touch or overlap only slightly, and that functional can close a real gap."]}, "run_times": {"this_property": ["Our DFT code, r²SCAN+rVV10 single point, 64 runs: from 13 s (17 atoms, 200 k-points) to 2.2 min (34 atoms, 100 k-points) on 16 vCPUs, summing to 87 min.", "phonopy, phonon spectrum and thermal properties from given force constants (17 atoms): 2 s on 4 vCPUs (AMD EPYC).", "phonopy, phonon density of states from given force constants (17 atoms): 1 s on 4 vCPUs (AMD EPYC).", "phonopy, phonon dispersion from given force constants (17 atoms): 1 s on 4 vCPUs (AMD EPYC).", "Together these used 23 vCPU-hours."]}}